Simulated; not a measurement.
{"film": "amorphous In–W oxide (In:W = 5:1)", "defect": "an oxygen vacancy", "series": "Oxygen vacancies in amorphous In–W oxide (In:W = 5:1), from site to site", "method": "Plane-wave PAW DFT in our DFT code, at the one k-point (¼, ¼, ¼) and at the film's own fixed lattice. r²SCAN found the structures, with the middle of a smooth cutoff at 330 eV in the searches and then at 540 eV. HSE06, DD-PBE0 and HISS are single points at those structures, at 510 eV. DD-PBE0 has 1/ε∞ = 0.258 of exact exchange, by the film's calculated ε∞, and HISS is a double range-separated hybrid. An even number of electrons was relaxed without spin, and then tested for a lower magnetic state in r²SCAN, but in the hybrids' single points only at saddles with a narrow gap, and where W has about a fifth or more of r²SCAN's highest filled level. \"HSE06, relaxed\" is no single point, but has each structure converged again in HSE06. At each charge DFT relaxed starting structures about the site, and for a full shell that stayed there a learned potential proposed more. The lowest form at the site was taken, which needn't be the lowest in the cell. Where hops were searched, it then settled, step by step, into any lower minimum that it reaches with its electrons kept, either over less than 0.2 eV or, if that minimum is no hop away, by a way no higher than its lowest hop. Values are for the settled form unless they say otherwise. No search was made for single electrons on one or two W ions, which r²SCAN may not hold. A vacancy lies at that O site of the perfect film which is left over when all O are matched to those by the least movement, so it can move while trapped electrons stay on some of the same metals. An ionised one often settles at another site, and its main level then includes that move. Annealing, which wasn't done, would let an ionised one find lower sites and the glass close up further about it, and so raise its levels. Where no other start held two electrons, some moved metals or an O by 1 to 3 Å to make room for them, and how fast such a form arises is unknown. A hop moves an O or H by over 1.5 Å to another site, or changes what an H is bonded to. It keeps any trapped electrons at every minimum and saddle on its way, and in r²SCAN has a barrier back of at least 0.15 eV. Its barrier is r²SCAN's highest saddle over the start, with no zero-point energy or correction for images. Where it has several, those within 0.1 eV of that one were tested too, and some lower ones, as where its prefactor is large. Its rate adds the waiting time over any of them that lengthens the wait by a quarter or more in some method. An untested one may still be the slowest. A rate is along that one way, and counts no time in any minimum but the start. A hop's end may fall further. A single hop may be undone, so these aren't the activation energies of diffusion. Climbing-image nudged elastic bands (NEBs) ran towards the likeliest neighbouring minima. A saddle was sought at each hump, and any that converged was relaxed down both sides, until saddles, or NEBs with no hump, joined the two ends, or a few rounds had run. The lowest hops found are given, with each sort of end in turn. Rates are from harmonic transition-state theory with quantum modes and no thermal expansion, times Skodje and Truhlar's tunnelling factor for a parabolic barrier. A prefactor is one saddle's rate divided by exp(−barrier/kT), so it includes the zero-point energy, which the barrier leaves out. Every method's rate has r²SCAN's prefactor, in which any other mode within 15 cm⁻¹ of zero counts as 15. The modes are the whole cell's, at the lower cutoff. Structures and charges are r²SCAN's. A metal counts as bonded to O and to H within 2.65 and 2.45 Å for In and 2.55 and 2.25 Å for W. A bond to O is broken or made if it passes that by 0.15 Å on both sides. Coordinates are in Å from the O, the vacant site, the H or the middle of two H.", "film's_making": "The film is modelled by 6 cubic and periodic cells of 165 atoms, with no surface and no hydrogen of their own. They're fully oxidised (In at +3, W at +6), so no cation dopes them, and they have no carriers. A learned potential cooled each from a melt, at 30 K/ps from 1,900 to 700 K, at no pressure. Its cations began mixed at random, and cells so small can't show whether they would separate. r²SCAN relaxed the cells to zero pressure, though a cube keeps a shear stress, mostly of 1 to 2 GPa, and aged them: it put a vacancy (neutral, and +2) or a proton at each O, or a hydride beside each metal atom, relaxed, undid that and relaxed again, and kept forms that were over 0.04 eV lower with no O–O or metal–metal bond. A wider search can still find lower ones. A sputtered or ALD film isn't made so, and its structure may differ.", "known_errors": "A random sample of defects was repeated, across some tens of amorphous oxides of In or Sn with various other cations. At the same structures, 55 r²SCAN barriers differed in VASP by 0.04 eV (root mean square; 5% of their mean). Against the RPA at the same structures, 227 barriers differed by 14% of their mean in r²SCAN, 8% in HSE06, 7% in DD-PBE0 and 18% in HISS (root mean squares). On average r²SCAN's were 7% lower, and HISS's 7% higher. The following tests are of the same methods in amorphous In–Ga–Zn oxides, and not in this film. At 34 sites r²SCAN's search was repeated with twice the effort and another seed. Of their 50 lowest barriers, 37 stayed within 0.05 eV. The rest moved by a median of 24%, and three several-fold, mostly as the defect began in another form. At the full cutoff and with opposite finite differences, 12 hops' r²SCAN prefactors moved by 0.08 of a decade (root mean square; 20%), but the harmonic approximation itself wasn't tested. Converged again in cells eight times as large, in r²SCAN at the lower cutoff, 61 barriers moved by 0.10 eV (root mean square; 12% of their mean), and most where the defect rearranges the film widely. Nine more had saddles whose filled level lay over r²SCAN's conduction edge or within 0.3 eV of it, and at least four of those ionised. Even with their electrons kept at the defect, the nine fell by 25% on average (17% in HSE06 at those structures), and two by over 75%. ", "lab_check": "Nothing that this method gives for defects in this film has been checked against measurements. Against six measured amorphous oxides with Sn or Mg, HSE06's gaps were on average 31% too narrow, and HISS's and DD-PBE0's 12 and 15% off (root mean squares). What follows is of the same method in oxides of In, Ga and Zn alone. We found no measured barrier or rate that is known to be this defect's, so these values are unchecked. Models of films' anneals and transistors' drift that were built on like calculations have missed their tests against measurements.", "cell": {"atoms": "In50 W10 O105", "side_Å": 13.28, "film's_density_g/cm³": 6.73}, "site": "cell 2, site 68 (W), an O that was chosen at random, apart from its cell's others", "charges": [{"charge": "+2", "start": {"vacant_O_site_in_the_perfect_film": {"its_metals_(and_how_many_O_each_has)": "W at 1.74 Å (4 O)", "Bader_charge_e": -1.04, "electron's_potential_energy_over_the_mean_at_O_eV": -0.37}}, "search": "11 relaxations at neighbouring places, 17 NEBs and 20 saddles", "hops": [{"hop": "the vacancy moves", "saddles_on_the_way": 1, "film's_change": {"furthest_move": "O by 2.65 Å", "move_over_0.5_Å": "3 O, 1 W and 1 In", "bonds_broken": "3 In–O and 1 W–O", "bonds_made": "3 In–O and 1 W–O"}, "saddle": {"its_unstable_mode_moves_most": "O", "moving_O's_metals": "W at 1.75 Å (5 O)", "atoms_within_3.5_Å_of_the_moving_O_xyz": "O 0.00 0.00 0.00; W 0.73 0.40 -1.54; O -1.00 0.81 -2.21; O 1.37 -1.33 -1.83; In -2.52 -0.09 -0.98; O 1.76 1.81 -1.12; O -2.54 -0.28 1.04; In -1.23 -1.57 2.17; O -0.07 -2.81 0.99; O 3.18 -0.29 0.23; O -0.73 0.16 3.19; O -0.27 2.65 1.91; In -2.06 1.45 2.14; In 0.60 -3.23 -0.83", "imaginary_wavenumber_cm⁻¹": 71}, "end": {"metals_about_the_emptied_site": "In3"}, "end_over_the_start_eV": {"r²SCAN": 0.32, "HSE06": 0.41, "DD-PBE0": 0.42, "HISS": 0.55, "HSE06, relaxed": 0.43}, "barrier_eV": {"r²SCAN": 0.94, "HSE06": 1.05, "DD-PBE0": 1.06, "HISS": 1.23, "HSE06, relaxed": 1.05}, "barrier's_range_across_methods": {"eV": 0.29, "percent_of_their_mean": 27}, "zero-point_change_eV": -0.05, "rates": {"100 °C": {"prefactor_THz": 6.9, "log10_of_the_rate_per_second": {"r²SCAN": 0.2, "HSE06": -1.3, "DD-PBE0": -1.5, "HISS": -3.7, "HSE06, relaxed": -1.4}, "range_in_decades": 3.9}, "250 °C": {"prefactor_THz": 5.9, "log10_of_the_rate_per_second": {"r²SCAN": 3.7, "HSE06": 2.7, "DD-PBE0": 2.6, "HISS": 1.0, "HSE06, relaxed": 2.6}, "range_in_decades": 2.8}, "400 °C": {"prefactor_THz": 5.5, "log10_of_the_rate_per_second": {"r²SCAN": 5.7, "HSE06": 4.9, "DD-PBE0": 4.8, "HISS": 3.6, "HSE06, relaxed": 4.9}, "range_in_decades": 2.1}}}, {"hop": "the vacancy moves", "saddles_on_the_way": 1, "film's_change": {"furthest_move": "O by 1.84 Å", "move_over_0.5_Å": "5 O, 2 In and 1 W", "bonds_broken": "2 In–O and 1 W–O", "bonds_made": "2 In–O"}, "saddle": {"its_unstable_mode_moves_most": "O", "moving_O's_metals": "W at 1.75 Å (4 O), In at 2.51 Å (6 O)", "atoms_within_3.5_Å_of_the_moving_O_xyz": "O 0.00 0.00 0.00; W -0.59 -1.17 -1.16; In 2.45 0.18 0.53; O 1.16 1.38 2.06; O 0.87 -1.99 -1.71; O -1.86 -0.34 -2.12; O 2.07 -1.88 0.85; O -1.33 1.10 2.37; O -1.67 -2.49 -0.45; W -0.32 2.59 1.73; O 2.57 1.78 -0.75; O -1.51 2.82 0.43", "imaginary_wavenumber_cm⁻¹": 46}, "end": {"metals_about_the_emptied_site": "InW"}, "end_over_the_start_eV": {"r²SCAN": 0.73, "HSE06": 0.67, "DD-PBE0": 0.68, "HISS": 0.66, "HSE06, relaxed": 0.69}, "barrier_eV": {"r²SCAN": 0.95, "HSE06": 0.92, "DD-PBE0": 0.93, "HISS": 0.91, "HSE06, relaxed": 0.93}, "barrier's_range_across_methods": {"eV": 0.04, "percent_of_their_mean": 4}, "zero-point_change_eV": 0.01, "rates": {"100 °C": {"prefactor_THz": 1.8, "log10_of_the_rate_per_second": {"r²SCAN": -0.6, "HSE06": -0.2, "DD-PBE0": -0.2, "HISS": 0.0, "HSE06, relaxed": -0.3}, "range_in_decades": 0.5}, "250 °C": {"prefactor_THz": 2.1, "log10_of_the_rate_per_second": {"r²SCAN": 3.2, "HSE06": 3.4, "DD-PBE0": 3.4, "HISS": 3.5, "HSE06, relaxed": 3.3}, "range_in_decades": 0.4}, "400 °C": {"prefactor_THz": 2.2, "log10_of_the_rate_per_second": {"r²SCAN": 5.2, "HSE06": 5.4, "DD-PBE0": 5.4, "HISS": 5.5, "HSE06, relaxed": 5.4}, "range_in_decades": 0.3}}}, {"hop": "the vacancy moves", "saddles_on_the_way": 2, "film's_change": {"furthest_move": "O by 2.60 Å", "move_over_0.5_Å": "5 O, 1 W and 1 In", "bonds_broken": "4 In–O and 1 W–O", "bonds_made": "1 In–O and 1 W–O"}, "saddle": {"its_unstable_mode_moves_most": "O", "moving_O's_metals": "W at 1.81 Å (5 O)", "atoms_within_3.5_Å_of_the_moving_O_xyz": "O 0.00 0.00 0.00; W -0.57 0.54 -1.63; In 1.86 -1.12 1.60; O 0.14 2.25 -1.53; O 0.61 -0.24 -2.66; O -1.96 -0.87 -1.77; O 0.58 -0.01 2.81; In -0.64 1.61 2.52; In 2.12 2.27 -0.61; O 0.66 3.08 1.01; O -1.82 2.65 1.13", "imaginary_wavenumber_cm⁻¹": 84}, "end": {"metals_about_the_emptied_site": "In3"}, "end_over_the_start_eV": {"r²SCAN": 0.62, "HSE06": 0.74, "DD-PBE0": 0.75, "HISS": 0.95, "HSE06, relaxed": 0.73}, "barrier_eV": {"r²SCAN": 1.26, "HSE06": 1.41, "DD-PBE0": 1.43, "HISS": 1.68, "HSE06, relaxed": 1.4}, "barrier's_range_across_methods": {"eV": 0.41, "percent_of_their_mean": 29}, "zero-point_change_eV": -0.07, "rates": {"100 °C": {"prefactor_THz": 39.0, "log10_of_the_rate_per_second": {"r²SCAN": -3.5, "HSE06": -5.5, "DD-PBE0": -5.8, "HISS": -9.1, "HSE06, relaxed": -5.3}, "range_in_decades": 5.6}, "250 °C": {"prefactor_THz": 29.0, "log10_of_the_rate_per_second": {"r²SCAN": 1.3, "HSE06": -0.1, "DD-PBE0": -0.3, "HISS": -2.7, "HSE06, relaxed": 0.0}, "range_in_decades": 4.0}, "400 °C": {"prefactor_THz": 26.0, "log10_of_the_rate_per_second": {"r²SCAN": 3.9, "HSE06": 2.8, "DD-PBE0": 2.7, "HISS": 0.9, "HSE06, relaxed": 2.9}, "range_in_decades": 3.1}}}]}, {"charge": "0", "start": {"vacant_O_site_in_the_perfect_film": {"its_metals_(and_how_many_O_each_has)": "W at 1.74 Å (4 O)", "Bader_charge_e": -1.04, "electron's_potential_energy_over_the_mean_at_O_eV": -0.37}, "trapped_electrons": {"of_the_highest_filled_level": "W with 4 O has 35% (and gains 0.65 e), In with 5 O has 14% (and gains 0.36 e)", "closest_of_those_metals": "W–In at 2.91 Å, against 3.43 in the perfect film"}}, "search": "12 relaxations at neighbouring places, 14 NEBs and 15 saddles", "ionising": "It can give electrons to the conduction band. In r²SCAN the lowest such way found has its top 0.24 eV over the start. That is only an upper bound, and has no rate, since the band lies well over its true edge at this k-point. That way is lower than any hop that was found at this charge, so in r²SCAN it would probably ionise first.", "hops": [{"hop": "the vacancy moves", "saddles_on_the_way": 1, "at_the_highest": "a rearrangement on the way", "film's_change": {"furthest_move": "O by 2.63 Å", "move_over_0.5_Å": "5 O, 1 W and 3 In", "bonds_broken": "4 In–O", "bonds_made": "4 In–O and 1 W–O"}, "saddle": {"its_unstable_mode_moves_most": "W", "moving_O's_metals": "W at 1.76 Å (5 O), In at 2.46 Å (7 O)", "atoms_within_3.5_Å_of_the_moving_O_xyz": "O 0.00 0.00 0.00; W 0.50 -0.05 -1.68; In 0.40 1.32 2.04; O 2.50 -0.29 -0.71; In -1.74 -1.67 1.23; O -1.14 -0.95 -2.27; O -1.41 0.08 2.37; O -0.84 2.56 0.85; O 1.22 1.54 -2.11; O 1.68 -0.26 2.37; O -2.99 -0.37 0.06; O -0.71 -2.99 -0.03; In -2.63 1.38 1.12; O 1.28 -1.49 -2.50; O 1.66 2.80 0.49; In 2.99 -1.32 1.09", "imaginary_wavenumber_cm⁻¹": 75}, "end": {"trapped_electrons": {"of_the_highest_filled_level": "In with 4 O has 29% (and gains 0.79 e), In with 4 O has 14% (and gains 0.31 e)", "closest_of_those_metals": "In–In at 3.25 Å, against 4.57 in the perfect film"}, "metals_about_the_emptied_site": "In2W"}, "end_over_the_start_eV": {"r²SCAN": -0.12, "HSE06": 0.04, "DD-PBE0": 0.06, "HISS": 0.34, "HSE06, relaxed": 0.04}, "barrier_eV": {"r²SCAN": 0.36, "HSE06": 0.53, "DD-PBE0": 0.56, "HISS": 0.8, "HSE06, relaxed": 0.53}, "barrier's_range_across_methods": {"eV": 0.44, "percent_of_their_mean": 79}, "zero-point_change_eV": -0.03, "rates": {"100 °C": {"prefactor_THz": 4.6, "log10_of_the_rate_per_second": {"r²SCAN": 7.7, "HSE06": 5.6, "DD-PBE0": 5.1, "HISS": 1.8, "HSE06, relaxed": 5.5}, "range_in_decades": 5.9}, "250 °C": {"prefactor_THz": 4.2, "log10_of_the_rate_per_second": {"r²SCAN": 9.1, "HSE06": 7.6, "DD-PBE0": 7.3, "HISS": 4.9, "HSE06, relaxed": 7.5}, "range_in_decades": 4.2}, "400 °C": {"prefactor_THz": 4.1, "log10_of_the_rate_per_second": {"r²SCAN": 9.9, "HSE06": 8.7, "DD-PBE0": 8.4, "HISS": 6.6, "HSE06, relaxed": 8.7}, "range_in_decades": 3.3}}}, {"hop": "the vacancy moves", "saddles_on_the_way": 2, "film's_change": {"furthest_move": "O by 1.76 Å", "move_over_0.5_Å": "6 O, 1 W and 1 In", "bonds_broken": "1 In–O", "bonds_made": "1 In–O and 1 W–O"}, "saddle": {"its_unstable_mode_moves_most": "O", "moving_O's_metals": "W at 1.81 Å (4 O), In at 2.20 Å (5 O), In at 2.55 Å (6 O)", "atoms_within_3.5_Å_of_the_moving_O_xyz": "O 0.00 0.00 0.00; W -0.82 1.49 -0.62; In -1.40 -1.69 0.19; O -2.40 -0.03 -0.79; In 0.75 -0.75 -2.31; O 1.84 1.15 1.59; O -0.01 -2.46 -1.21; O 0.22 2.80 -0.06; O 2.59 -0.94 -1.29; In 3.15 0.27 0.25; O -1.80 -1.62 2.13; O -1.13 -0.01 -3.30", "imaginary_wavenumber_cm⁻¹": 129}, "end": {"trapped_electrons": {"of_the_highest_filled_level": "W with 5 O has 25% (and gains 0.46 e), In with 5 O has 22% (and gains 0.62 e)", "closest_of_those_metals": "W–In at 2.96 Å, against 3.80 in the perfect film"}, "metals_about_the_emptied_site": "InW"}, "end_over_the_start_eV": {"r²SCAN": -0.09, "HSE06": -0.1, "DD-PBE0": -0.09, "HISS": 0.04, "HSE06, relaxed": -0.11}, "barrier_eV": {"r²SCAN": 0.65, "HSE06": 0.62, "DD-PBE0": 0.62, "HISS": 0.53, "HSE06, relaxed": 0.62}, "barrier's_range_across_methods": {"eV": 0.12, "percent_of_their_mean": 20}, "zero-point_change_eV": -0.01, "rates": {"100 °C": {"prefactor_THz": 3.8, "log10_of_the_rate_per_second": {"r²SCAN": 3.8, "HSE06": 4.2, "DD-PBE0": 4.3, "HISS": 5.5, "HSE06, relaxed": 4.2}, "range_in_decades": 1.6}, "250 °C": {"prefactor_THz": 3.8, "log10_of_the_rate_per_second": {"r²SCAN": 6.3, "HSE06": 6.6, "DD-PBE0": 6.7, "HISS": 7.5, "HSE06, relaxed": 6.6}, "range_in_decades": 1.2}, "400 °C": {"prefactor_THz": 3.7, "log10_of_the_rate_per_second": {"r²SCAN": 7.7, "HSE06": 7.9, "DD-PBE0": 8.0, "HISS": 8.6, "HSE06, relaxed": 7.9}, "range_in_decades": 0.9}}}], "notes": ["The search went on past any minimum in which its electrons stayed on the same two metals, or in the same lone pair of a Sn, Sb or Ge, and counted that as its own site."]}], "note_on_the_runs": "A run of rough relaxations has up to four, with the time of all and the steps of the longest.", "run_times": ["rough r²SCAN relaxations of a search, in our DFT code, 6 runs (164 atoms): 462 to 658 s each on 4 vCPUs (AMD EPYC).", "rough r²SCAN bands, with their saddles and descents, in our DFT code, 32 runs (164 atoms): 314 to 5,558 s each on 4 vCPUs (AMD EPYC, Intel Xeon).", "r²SCAN saddle search and single point, in our DFT code, 6 runs (164 atoms): 367 to 1,442 s each on 8 vCPUs (AMD EPYC, Intel Xeon).", "single points in HSE06, DD-PBE0, HISS, with the search for lower states, in our DFT code, 10 runs (164 atoms): 45 to 211 s each on one H100.", "HSE06 saddle search and single point, in our DFT code, 5 runs (164 atoms): 38 to 58 s each on one H100.", "r²SCAN relaxation and single point, in our DFT code, 5 runs (164 atoms): 238 to 413 s each on 8 vCPUs (AMD EPYC, Intel Xeon).", "HSE06 relaxation and single point, in our DFT code, 5 runs (164 atoms): 23 to 43 s each on one H100.", "the whole cell's rough r²SCAN force constants, by finite differences, in our DFT code, 7 runs (164 atoms): 178 to 229 s each on one H100."]}